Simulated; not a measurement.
{"formula": "ZrVB2", "space_group": "Amm2", "property": "orbital make-up of the electronic states", "method": {"name": "r²SCAN, with Löwdin's projections of the states", "program": "our DFT code", "known_error": "In our tests on 61 crystals, our DFT code and VASP agreed within 0.05 eV on a centre and 1 point on a share nine times in ten, but another choice of orbitals often changes a share by 10 to 60% of itself, and typically moves a centre by 0.1 eV, or by 0.3 for an early metal's d and 0.7 for a metal's p."}, "notes": ["Our DFT code projects the states on free atoms' orbitals, made orthogonal by Löwdin's method, and our own script averages over energy, so counts and shares are approximate.", "A shell's centre is the mean energy of the middle 80% of its filled states, over all its element's atoms, and its marks are the means around their 10% and 90% points. Its count includes its share of the bonds, so a formally empty shell has one too.", "Energies are from the Fermi level, and states are counted down to −17 eV. A shell may have gaps between its marks, so its centre is a mean and needn't be a level. Weight in a distant band can pull a mark far out, and the centre too.", "Densities of states are of both spins, and are converged to about 5%, except beside narrow peaks and in dips. Those at the Fermi level are averaged over about 0.1 eV, so beside a steep edge they take in its tail.", "The rest of the states lies in shells that aren't named, such as most elements' outer s, or in no orbital, as between the atoms. Most metals' empty p shells aren't projected on, so their neighbours' counts and shares take in part of that weight."], "caution": "The crystal's structure or ground state is in some doubt; see the notes after the results.", "structure": {"cell": {"a": 3.093, "b": 3.275, "c": 8.99}, "sites": [["Zr", "2a", 0, 0, 0], ["V", "2b", 0.5, 0, 0.2853], ["B", "2a", 0, 0, 0.7136], ["B", "2b", 0.5, 0, 0.6144]], "relaxed_in": "r²SCAN", "starting_structure": "a guess, made by putting other elements into a known structure and scaling its cell"}, "values": {"filled_shells": {"Zr 4d": {"electrons_per_atom": 3.0, "centre_eV": -2.48, "lower_mark_eV": -6.7, "upper_mark_eV": -0.5}, "V 3d": {"electrons_per_atom": 3.8, "centre_eV": -1.76, "lower_mark_eV": -4.8, "upper_mark_eV": -0.4}, "B 2p": {"electrons_per_atom": 2.6, "centre_eV": -3.79, "lower_mark_eV": -8.0, "upper_mark_eV": -1.5}}, "states_at_the_fermi_level_per_eV_per_atom": 0.34, "mean_states_per_eV_per_atom_in_ranges_from_the_fermi_level": {"−1.5 to 0 eV": 0.59, "−0.3 to 0 eV": 0.35, "0 to 0.3 eV": 0.32, "0 to 1.5 eV": 0.4}, "shares_at_the_fermi_level_percent": {"V 3d": 55, "Zr 4d": 32, "B 2p": 8, "the rest": 4}, "states_at_the_fermi_level_per_eV_per_atom_of_its_element": {"Zr 4d": 0.44, "V 3d": 0.75, "B 2p": 0.055}}, "ground_state": {"method": "r²SCAN", "program": "our DFT code", "energy_above_hull_meV_per_atom": 142, "magnetic_order": "antiferromagnetic"}, "notes_on_the_results": {"notes": ["Within 1.5 eV of the Fermi level the density of states, per eV and atom and averaged over about 0.1 eV, is highest (0.94) at −0.95 eV. It stays above half of that from −2.58 to −0.33 eV, which reaches beyond those 1.5 eV. Within 1.5 eV of the Fermi level it is lowest (0.23) at +0.70 eV.", "The remaining notes are on the crystal's structure and ground state.", "Only some starts reach its moments, and DFT often gives such a metal moments that the real one lacks, so this one's may not be real."]}, "run_times": {"this_property": ["Our DFT code, r²SCAN single point with density of states (8 atoms, 8×8×8 k-mesh, 15×15×15 k-mesh for the density of states, spin-polarised): 81 s on 16 vCPUs (Intel Xeon)."]}}